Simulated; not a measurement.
{"formula": "Ti3Cr2Si3", "space_group": "P6_3/mcm", "property": "Bader charges", "method": {"name": "r²SCAN, with Bader's analysis of the density", "program": "our DFT code", "known_error": "In our tests on over 100 crystals, our DFT code's and VASP's mean charges of an element differed by 0.01 e in the median, and by about 0.3 e at most, in perchlorates, where our DFT code's match a calculation with all the electrons."}, "notes": ["A Bader charge is not an oxidation state: in a salt it's usually smaller, and in an alloy it also counts how the atoms share the space.", "Our own script averages the atoms' charges, and gives any maximum of the density on a bond between two like atoms of a non-metal or metalloid to those atoms.", "Electrons between the atoms, as in an electride, count as an atom's unless the density has a maximum there.", "The remaining notes are on the crystal's structure and ground state.", "r²SCAN can give a metal moments that are too large, or that the real one lacks, and can choose the wrong order."], "values": {"mean_charges_e": {"Ti": 1.12, "Cr": 0.38, "Si": -1.38}, "mean_basin_volumes_Å3": {"Ti": 11.3, "Cr": 11.0, "Si": 17.9}}, "structure": {"cell": {"a": 7.237, "c": 4.824}, "sites": [["Ti", "6g", 0.2423, 0, 0.25], ["Cr", "4d", "1/3", "2/3", 0], ["Si", "6g", 0.5965, 0, 0.25]], "relaxed_in": "r²SCAN", "starting_structure": "a guess, made by putting other elements into another crystal's structure, and relaxing or resizing it with learned potentials"}, "ground_state": {"method": "r²SCAN", "program": "our DFT code", "energy_above_hull_meV_per_atom": 0, "magnetic_order": "antiferromagnetic"}, "run_times": {"this_property": ["Our DFT code, r²SCAN single point with Bader charges (16 atoms, 490 k-points, spin-polarised): 55 s on 16 vCPUs (AMD EPYC)."]}}